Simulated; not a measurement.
{"material": "Fm-3m HfO₂(110) on R-3m LiCoO₂(0001)", "family": "junctions of semiconductors and insulators", "design": {"substrate": "LiCoO2", "film": "HfO2 Fm-3m", "fit": 1}, "method": "One abrupt interface between two stoichiometric slabs in vacuum, at 0 K, with the film strained to the substrate. Indices are on the axes of each space group's standard setting. Each crystal was relaxed beforehand in r²SCAN+rVV10 in VASP. The learned potential PET-MAD ranked its faces and endings, and with D3 chose the arrangement, and but for magnetic metals and some other magnets set the film's thinning and inner displacements and each slab's far face, which DFT holds as they are. r²SCAN+rVV10 in our DFT code (PAW, 480 eV, dipole correction) relaxed up to 6 Å on each side of the interface, and the same atoms of each slab alone, for up to three pairs of endings. The values are those of the pair with the highest work of separation less the cost of its two cuts, which is the potential's less what the bare slabs gain in DFT. Band edges are those of the unstrained bulk crystals in HSE06, plus any spin–orbit shift from r²SCAN in VASP, lined up by the atoms' potentials in each slab's middle, and followed to the interface along any field there.", "check_against_measurements": {"summary": "The valence offsets were compared with published measurements on 103 pairs, whatever face was measured, and the conduction offsets on 40, many of them derived from measured gaps. They were 0.91 and 0.93 eV off (root mean square). Half of the valence offsets were within 0.38 eV, but 19 missed by over 1 eV, and the worst by 3.9 eV. Sorted afterwards, those with a face that is said to be made neutral by a partly filled plane, or with a warning of a field, did no better than predicting no change, and those with a gap of over 6 eV were about 1.2 eV off. The work and the dipole are unchecked. About a fifth of the library was added after this comparison: most of its magnets, ordered alloys and semimetals, every crystal of over 24 atoms, and those with Pr, Nd or a noble gas.", "properties": {"valence offset": {"bar": "missed, with a mean error in a change of 0.92 eV, against a bar of 0.35 and 1.76 for predicting no change", "least_change_taken_as_resolved": "0.95 eV"}, "conduction offset": {"bar": "missed, with a mean error in a change of 0.70 eV, against a bar of 0.35 and 1.42 for predicting no change", "least_change_taken_as_resolved": "0.95 eV"}}}, "known_limit": "Our DFT code often warns that a k-mesh, which is shifted off Γ, lacks the crystal's symmetry. For 107 bulk crystals with that warning, the HSE06 gaps were within 0.1 eV of VASP's. Its effect on the slabs is untested.", "warnings": ["LiCoO₂ is taken to have no magnetic order, and so has no spin here, whether or not r²SCAN would give it a moment.", "Nothing tests how far the two crystals would react in time, or whether this interface could be grown. Other faces, endings or oxygen contents can give very different values."], "caution": "Some of these results are doubtful; see the notes after them.", "substrate": {"formula": "LiCoO2", "space_group": "R-3m", "lattice_lengths_A": [2.803, 2.803, 13.86], "face": "(0001)", "cells_in_the_ending": 2, "outer_planes_before_relaxing": "Li, O₂ at 1.3 Å, Co₂ at 2.3 Å", "on_the_relaxed_bare_face": "each element's outermost atom lies at a depth of 0.0 Å for Li, 0.9 Å for O and 1.9 Å for Co", "hse06_gap_eV": 4.25, "r2scan_rvv10_gap_without_spin_orbit_coupling_eV": 1.92, "spin_orbit_coupling_included": false, "bare_ionisation_energy_eV": 4.04, "bare_electron_affinity_eV": -0.21}, "film": {"formula": "HfO2", "space_group": "Fm-3m", "lattice_lengths_A": [5.038, 5.038, 5.038], "face": "(110)", "cells_in_the_ending": 1, "outer_planes_before_relaxing": "HfO₂, HfO₂ at 1.8 Å", "on_the_relaxed_bare_face": "each element's outermost atom lies at a depth of 0.0 Å for O and 0.4 Å for Hf", "note": "The lattice lengths are the unstrained crystal's, and the bare levels the strained film's.", "hse06_gap_eV": 5.43, "r2scan_rvv10_gap_without_spin_orbit_coupling_eV": 4.29, "spin_orbit_coupling_included": true, "bare_ionisation_energy_eV": 6.33, "bare_electron_affinity_eV": 0.9}, "fit": "3 cells of HfO₂(110) on 8 of LiCoO₂(0001), with [001] along [1-100], in 54.4 Å² and 227 atoms; the film is strained by +4.9% and −3.6% in the plane and −1.6% along its normal", "values": {"valence_offset_eV": -0.36, "conduction_offset_eV": 0.81, "work_of_separation_J_per_m2": 2.13, "shortest_distance_across_A": 1.78, "interface_dipole_eV": 1.93, "alignment": "straddling (type I), with the lower conduction edge in LiCoO₂ and the higher valence edge in LiCoO₂"}, "standard_errors": {}, "definitions": {"valence_offset_eV": "The film's valence edge less the substrate's.", "conduction_offset_eV": "The film's conduction edge less the substrate's.", "work_of_separation_J_per_m2": "The energy to part the interface into two relaxed slabs, with the film still strained.", "shortest_distance_across_A": "The shortest distance between an atom of the substrate and one of the film.", "interface_dipole_eV": "How far joining raises the film's levels against the substrate's, from where a common vacuum level puts them."}, "search": ["the learned potential PET-MAD, with D3's dispersion, relaxed 32 placings, and has a work of separation of 2.26 J/m² for this one", "LiCoO₂(0001) is made neutral by a partly filled outer plane, and ends, before relaxing and in 2 cells of its face, in Li, O₂ at 1.3 Å, Co₂ at 2.3 Å", "HfO₂ ends, before relaxing and in one cell of its face, in HfO₂, HfO₂ at 1.8 Å"], "other_endings": [], "bonding": "shortest distance across 1.78 Å (O–Li, the film's atom first); contacts within 1.17 times their covalent radii and 0.7 Å of both atoms' shortest: O–Li 16.5 per nm² at 1.78–2.24 Å, Hf–O 9.2 per nm² at 2.34–2.58 Å", "structure": {"cell_A": [[-4.205, -2.428, 0.0], [5.606, -9.71, 0.0], [0.0, 0.0, 50.4]], "symbols": "Li O O Co Co O O Li Li O O Co Co O O Li Li O O Co Co O O Li Li O O Co Co O O Li Li O O Co Co O O Li Li O O Co Co O O Li Li O O Co Co O O Li Li O O Co Co O O Li Li O O Co Co O O Li Li O O Co Co O O Li Li O O Co Co O O Li Li O O Co Co O O Li Li O O Co Co O O Li Li O O Co Co O O Li Li O O Co Co O O Li Li O O Co Co O O Li Hf O O Hf O O Hf O O Hf O O Hf O O Hf O O Hf O O Hf O O Hf O O Hf O O Hf O O Hf O O Hf O O Hf O O Hf O O Hf O O Hf O O Hf O O Hf O O Hf O O Hf O O Hf O O Hf O O Hf O O Hf O O Hf O O Hf O O Hf O O Hf O O Hf O O Hf O O Hf O O Hf O O", "substrate_atoms": 128, "positions_from_the_learned_potential_A": [[1.36, -8.93, 6.81], [0.01, -9.7, 7.75], [1.38, -7.29, 7.69], [2.81, -8.09, 8.7], [-0.01, -8.1, 8.75], [1.42, -8.89, 9.75], [2.79, -6.48, 9.74], [1.4, -7.28, 11.04], [0.0, -9.71, 11.05], [-0.0, -8.09, 12.35], [2.8, -8.09, 12.35], [2.8, -6.47, 13.38], [1.4, -8.9, 13.38], [1.4, -7.28, 14.4], [0.0, -9.71, 14.4], [2.8, -8.09, 15.69], [0.0, -8.09, 15.69], [1.4, -8.9, 16.97], [2.8, -6.47, 16.97], [0.0, -9.71, 18.0], [1.4, -7.28, 18.0], [2.8, -8.09, 19.02], [0.0, -8.09, 19.02], [2.81, -6.46, 20.32], [1.41, -8.91, 20.33], [1.45, -7.28, 21.61], [4.21, -7.31, 21.62], [0.01, -8.08, 22.61], [2.81, -8.1, 22.66], [2.85, -6.47, 23.66], [1.37, -8.87, 23.6], [1.26, -7.14, 24.84], [-0.04, -6.5, 6.81], [-1.39, -7.28, 7.75], [-0.02, -4.87, 7.69], [1.41, -5.66, 8.7], [-1.41, -5.67, 8.75], [0.01, -6.47, 9.75], [1.39, -4.06, 9.74], [0.0, -4.86, 11.04], [-1.4, -7.28, 11.05], [-1.4, -5.66, 12.35], [1.4, -5.66, 12.35], [1.4, -4.05, 13.38], [0.0, -6.47, 13.38], [0.0, -4.86, 14.4], [-1.4, -7.28, 14.4], [1.4, -5.66, 15.69], [-1.4, -5.66, 15.69], [-0.0, -6.47, 16.97], [1.4, -4.05, 16.97], [-1.4, -7.28, 18.0], [0.0, -4.86, 18.0], [1.4, -5.66, 19.02], [-1.4, -5.66, 19.02], [1.41, -4.05, 20.32], [0.0, -6.47, 20.31], [0.03, -4.82, 21.61], [-1.38, -7.27, 21.57], [-1.39, -5.66, 22.6], [1.44, -5.64, 22.62], [1.43, -4.0, 23.65], [0.04, -6.45, 23.54], [0.02, -5.03, 24.82], [-1.44, -4.07, 6.81], [-2.79, -4.85, 7.75], [-1.42, -2.44, 7.69], [0.01, -3.23, 8.7], [-2.81, -3.24, 8.75], [-1.39, -4.04, 9.75], [-0.02, -1.63, 9.74], [-1.4, -2.43, 11.04], [-2.8, -4.85, 11.05], [-2.8, -3.24, 12.35], [-0.0, -3.24, 12.35], [0.0, -1.62, 13.38], [-1.4, -4.05, 13.38], [-1.4, -2.43, 14.4], [-2.8, -4.86, 14.4], [0.0, -3.24, 15.69], [-2.8, -3.24, 15.69], [-1.4, -4.05, 16.97], [-0.0, -1.62, 16.97], [-2.8, -4.86, 18.0], [-1.4, -2.43, 18.0], [0.0, -3.24, 19.02], [-2.8, -3.24, 19.02], [-0.01, -1.63, 20.33], [-1.41, -4.04, 20.32], [-1.44, -2.45, 21.63], [1.38, -2.41, 21.61], [-2.83, -3.26, 22.65], [0.0, -3.23, 22.65], [-0.07, -1.57, 23.7], [-1.39, -4.08, 23.58], [-1.44, -2.68, 24.77], [-2.85, -1.64, 6.81], [-4.19, -2.42, 7.75], [2.79, -9.72, 7.69], [-1.39, -0.81, 8.7], [1.39, -10.52, 8.75], [-2.79, -1.61, 9.75], [4.19, -8.91, 9.74], [2.81, -9.71, 11.04], [-4.2, -2.43, 11.05], [1.4, -10.52, 12.35], [4.2, -10.52, 12.35], [4.2, -8.9, 13.38], [2.8, -11.33, 13.38], [2.8, -9.71, 14.4], [1.4, -12.14, 14.4], [4.2, -10.52, 15.69], [1.4, -10.52, 15.69], [2.8, -11.33, 16.97], [4.2, -8.9, 16.97], [1.4, -12.14, 18.0], [2.8, -9.71, 18.0], [4.2, -10.52, 19.02], [1.4, -10.52, 19.02], [4.19, -8.9, 20.33], [2.79, -11.33, 20.33], [2.76, -9.73, 21.64], [5.56, -9.73, 21.65], [1.36, -10.53, 22.66], [-1.44, -0.83, 22.65], [4.21, -8.99, 23.7], [-2.87, -1.66, 23.75], [2.57, -9.61, 24.79], [1.83, -3.29, 43.37], [-0.11, -2.26, 43.59], [-2.29, -3.52, 43.59], [-1.2, -2.89, 41.95], [-1.3, -5.1, 41.81], [-1.11, -0.68, 41.81], [-0.03, -0.05, 40.0], [-0.12, -2.27, 40.06], [-2.25, -3.5, 40.06], [-1.2, -2.89, 38.31], [-3.17, -1.86, 38.31], [0.77, -3.91, 38.31], [-0.03, -0.05, 36.55], [-0.13, -2.27, 36.55], [-2.27, -3.5, 36.55], [-1.2, -2.89, 34.8], [-3.17, -1.86, 34.8], [-1.1, -0.67, 34.8], [-0.03, -0.05, 33.05], [-0.13, -2.27, 33.05], [-2.27, -3.5, 33.05], [-1.2, -2.89, 31.3], [-3.17, -1.86, 31.3], [-1.1, -0.67, 31.3], [-0.01, -0.06, 29.6], [-0.68, -1.99, 29.21], [-2.44, -3.7, 29.61], [-1.41, -3.03, 27.6], [-3.39, -2.0, 27.75], [-1.56, -0.92, 26.47], [-0.05, -0.07, 25.57], [-0.25, -3.37, 25.91], [-2.74, -3.73, 26.03], [3.7, -6.53, 43.37], [1.76, -5.5, 43.59], [-0.42, -6.75, 43.59], [0.67, -6.13, 41.95], [0.57, -8.34, 41.81], [0.76, -3.92, 41.81], [1.83, -3.28, 40.0], [1.75, -5.5, 40.06], [-0.39, -6.73, 40.06], [0.67, -6.12, 38.31], [-1.3, -5.1, 38.31], [2.64, -7.14, 38.31], [1.84, -3.29, 36.55], [1.74, -5.51, 36.55], [-0.4, -6.74, 36.55], [0.67, -6.12, 34.8], [-1.3, -5.1, 34.8], [0.77, -3.91, 34.8], [1.84, -3.29, 33.05], [1.74, -5.51, 33.05], [-0.4, -6.74, 33.05], [0.67, -6.12, 31.3], [-1.3, -5.1, 31.3], [0.77, -3.91, 31.3], [1.96, -3.43, 29.59], [1.7, -5.53, 29.67], [-0.41, -6.8, 29.5], [0.65, -6.14, 27.74], [-1.35, -5.12, 27.77], [0.78, -3.97, 27.98], [1.72, -3.46, 26.18], [1.56, -5.54, 25.96], [-0.52, -6.83, 26.1], [-0.04, -0.06, 43.37], [3.63, -8.73, 43.59], [1.45, -9.99, 43.59], [2.54, -9.37, 41.95], [-3.17, -1.87, 41.81], [2.63, -7.15, 41.81], [3.7, -6.52, 40.0], [3.62, -8.74, 40.06], [1.48, -9.97, 40.06], [2.54, -9.36, 38.31], [0.57, -8.34, 38.31], [-1.1, -0.67, 38.31], [3.71, -6.53, 36.55], [3.61, -8.74, 36.55], [1.47, -9.98, 36.55], [2.54, -9.36, 34.8], [0.57, -8.34, 34.8], [2.64, -7.14, 34.8], [3.71, -6.53, 33.05], [3.61, -8.74, 33.05], [1.47, -9.98, 33.05], [2.54, -9.36, 31.3], [0.57, -8.34, 31.3], [2.64, -7.14, 31.3], [3.73, -6.57, 29.56], [3.6, -8.93, 29.23], [1.4, -10.01, 29.6], [2.38, -9.55, 27.6], [0.66, -8.39, 27.78], [2.61, -6.79, 27.89], [3.56, -6.51, 26.15], [2.63, -8.27, 25.97], [1.07, -10.26, 26.01]], "relaxed_positions_A": [[1.36, -8.93, 6.81], [0.01, -9.7, 7.75], [1.38, -7.29, 7.69], [2.81, -8.09, 8.7], [-0.01, -8.1, 8.75], [1.42, -8.89, 9.75], [2.79, -6.48, 9.74], [1.4, -7.28, 11.04], [0.0, -9.71, 11.05], [0.0, -8.09, 12.35], [2.8, -8.09, 12.35], [2.8, -6.47, 13.38], [1.4, -8.9, 13.38], [1.4, -7.28, 14.4], [0.0, -9.71, 14.4], [2.8, -8.09, 15.69], [0.0, -8.09, 15.69], [1.4, -8.9, 16.97], [2.8, -6.47, 16.97], [0.0, -9.71, 18.0], [1.4, -7.28, 18.0], [2.8, -8.09, 19.02], [0.0, -8.09, 19.02], [2.8, -6.46, 20.31], [1.41, -8.91, 20.32], [1.45, -7.27, 21.6], [4.21, -7.31, 21.62], [0.01, -8.08, 22.6], [2.81, -8.09, 22.65], [2.85, -6.48, 23.67], [1.37, -8.87, 23.59], [1.27, -7.14, 24.8], [-0.04, -6.5, 6.81], [-1.39, -7.28, 7.75], [-0.02, -4.87, 7.69], [1.41, -5.66, 8.7], [-1.41, -5.67, 8.75], [0.01, -6.47, 9.75], [1.39, -4.06, 9.74], [0.0, -4.86, 11.04], [-1.4, -7.28, 11.05], [-1.4, -5.66, 12.35], [1.4, -5.66, 12.35], [1.4, -4.05, 13.38], [0.0, -6.47, 13.38], [0.0, -4.86, 14.4], [-1.4, -7.28, 14.4], [1.4, -5.66, 15.69], [-1.4, -5.66, 15.69], [0.0, -6.47, 16.97], [1.4, -4.05, 16.97], [-1.4, -7.28, 18.0], [0.0, -4.86, 18.0], [1.4, -5.66, 19.02], [-1.4, -5.66, 19.02], [1.41, -4.05, 20.3], [0.0, -6.47, 20.3], [0.04, -4.82, 21.59], [-1.38, -7.28, 21.57], [-1.39, -5.66, 22.58], [1.44, -5.64, 22.62], [1.43, -4.0, 23.65], [0.03, -6.45, 23.53], [0.02, -5.01, 24.77], [-1.44, -4.07, 6.81], [-2.79, -4.85, 7.75], [-1.42, -2.44, 7.69], [0.01, -3.23, 8.7], [-2.81, -3.24, 8.75], [-1.39, -4.04, 9.75], [-0.02, -1.63, 9.74], [-1.4, -2.43, 11.04], [-2.8, -4.85, 11.05], [-2.8, -3.24, 12.35], [0.0, -3.24, 12.35], [0.0, -1.62, 13.38], [-1.4, -4.05, 13.38], [-1.4, -2.43, 14.4], [-2.8, -4.86, 14.4], [0.0, -3.24, 15.69], [-2.8, -3.24, 15.69], [-1.4, -4.05, 16.97], [0.0, -1.62, 16.97], [-2.8, -4.86, 18.0], [-1.4, -2.43, 18.0], [0.0, -3.24, 19.02], [-2.8, -3.24, 19.02], [-0.01, -1.63, 20.31], [-1.41, -4.04, 20.31], [-1.44, -2.45, 21.62], [1.38, -2.41, 21.6], [-2.83, -3.26, 22.64], [0.0, -3.23, 22.63], [-0.08, -1.56, 23.69], [-1.39, -4.09, 23.57], [-1.44, -2.68, 24.76], [-2.85, -1.64, 6.81], [-4.19, -2.42, 7.75], [2.79, -9.72, 7.69], [-1.39, -0.81, 8.7], [1.39, -10.52, 8.75], [-2.79, -1.61, 9.75], [4.19, -8.91, 9.74], [2.81, -9.71, 11.04], [-4.2, -2.43, 11.05], [1.4, -10.52, 12.35], [4.2, -10.52, 12.35], [4.2, -8.9, 13.38], [2.8, -11.33, 13.38], [2.8, -9.71, 14.4], [1.4, -12.14, 14.4], [4.2, -10.52, 15.69], [1.4, -10.52, 15.69], [2.8, -11.33, 16.97], [4.2, -8.9, 16.97], [1.4, -12.14, 18.0], [2.8, -9.71, 18.0], [4.2, -10.52, 19.02], [1.4, -10.52, 19.02], [4.19, -8.9, 20.32], [2.79, -11.33, 20.32], [2.76, -9.73, 21.63], [5.56, -9.73, 21.64], [1.36, -10.53, 22.65], [-1.44, -0.83, 22.64], [4.22, -9.0, 23.7], [-2.87, -1.67, 23.75], [2.57, -9.61, 24.77], [1.84, -3.29, 43.36], [-0.1, -2.26, 43.58], [-2.28, -3.52, 43.58], [-1.19, -2.89, 41.94], [-1.29, -5.1, 41.8], [-1.1, -0.68, 41.8], [-0.02, -0.05, 39.98], [-0.11, -2.26, 40.05], [-2.25, -3.5, 40.05], [-1.19, -2.88, 38.29], [-3.16, -1.86, 38.29], [0.78, -3.91, 38.29], [-0.02, -0.05, 36.54], [-0.12, -2.27, 36.54], [-2.26, -3.5, 36.54], [-1.19, -2.88, 34.79], [-3.16, -1.86, 34.79], [-1.09, -0.67, 34.79], [-0.02, -0.05, 33.04], [-0.12, -2.27, 33.04], [-2.26, -3.5, 33.04], [-1.19, -2.88, 31.29], [-3.16, -1.86, 31.29], [-1.09, -0.67, 31.29], [0.0, -0.05, 29.59], [-0.65, -2.0, 29.2], [-2.43, -3.7, 29.63], [-1.41, -3.02, 27.58], [-3.36, -1.98, 27.78], [-1.55, -0.92, 26.45], [-0.06, -0.07, 25.5], [-0.25, -3.37, 25.9], [-2.75, -3.72, 26.02], [3.71, -6.53, 43.36], [1.77, -5.5, 43.58], [-0.41, -6.75, 43.58], [0.68, -6.13, 41.94], [0.58, -8.34, 41.8], [0.77, -3.92, 41.8], [1.84, -3.28, 39.98], [1.76, -5.5, 40.05], [-0.38, -6.73, 40.05], [0.68, -6.12, 38.29], [-1.29, -5.1, 38.29], [2.65, -7.14, 38.29], [1.85, -3.29, 36.54], [1.75, -5.5, 36.54], [-0.39, -6.74, 36.54], [0.68, -6.12, 34.79], [-1.29, -5.1, 34.79], [0.78, -3.91, 34.79], [1.85, -3.29, 33.04], [1.75, -5.5, 33.04], [-0.39, -6.74, 33.04], [0.68, -6.12, 31.29], [-1.29, -5.1, 31.29], [0.78, -3.91, 31.29], [1.96, -3.42, 29.56], [1.73, -5.52, 29.69], [-0.39, -6.78, 29.49], [0.65, -6.14, 27.7], [-1.35, -5.1, 27.76], [0.81, -4.0, 27.96], [1.72, -3.45, 26.15], [1.55, -5.55, 25.92], [-0.53, -6.84, 26.1], [-0.03, -0.06, 43.36], [3.64, -8.73, 43.58], [1.46, -9.99, 43.58], [2.55, -9.36, 41.94], [-3.16, -1.87, 41.8], [2.64, -7.15, 41.8], [3.71, -6.52, 39.98], [3.63, -8.74, 40.05], [1.49, -9.97, 40.05], [2.55, -9.36, 38.29], [0.58, -8.34, 38.29], [-1.09, -0.67, 38.29], [3.72, -6.53, 36.54], [3.62, -8.74, 36.54], [1.48, -9.97, 36.54], [2.55, -9.36, 34.79], [0.58, -8.34, 34.79], [2.65, -7.14, 34.79], [3.72, -6.53, 33.04], [3.62, -8.74, 33.04], [1.48, -9.97, 33.04], [2.55, -9.36, 31.29], [0.58, -8.34, 31.29], [2.65, -7.14, 31.29], [3.73, -6.54, 29.53], [3.6, -8.93, 29.22], [1.4, -10.01, 29.61], [2.38, -9.55, 27.58], [0.67, -8.4, 27.77], [2.61, -6.78, 27.87], [3.57, -6.52, 26.12], [2.61, -8.27, 25.96], [1.06, -10.28, 26.01]], "largest_force_eV_per_A": 0.036}, "notes_on_the_results": {"warnings": ["LiCoO₂'s bare levels, and so the dipole, are those of its partly filled plane, and may be far from a real surface's. So may the line-up, where the crystals hardly bond.", "The joined cell has rearranged, moving an atom of O in HfO₂ by 1.4 Å, and another search could end elsewhere."]}, "run_times": ["structure search with the learned potential PET-MAD and D3 (227 atoms): 696 s on 16 vCPUs (AMD EPYC).", "r²SCAN+rVV10 potentials and edges of a bulk crystal in our DFT code, 2 runs (3 to 4 atoms): 6 to 7 s each on 16 vCPUs (AMD EPYC, Intel Xeon).", "HSE06 band edges of a bulk crystal in our DFT code, 2 runs (3 to 4 atoms): 6 to 8 s each on 16 vCPUs (AMD EPYC, Intel Xeon).", "r²SCAN+rVV10 relaxation of a slab in our DFT code, 3 runs (99 to 227 atoms): 90 to 1,054 s each on 16 vCPUs (AMD EPYC, Intel Xeon).", "r²SCAN+rVV10 single point of a slab in our DFT code, 3 runs (99 to 227 atoms): 99 to 417 s each on 16 vCPUs (Intel Xeon)."]}